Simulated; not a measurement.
{"subject": "Diffusion of B as an interstitial, or on a site beside an interstitial Si atom, at charge +1, along the Σ5 (210)[001] symmetric tilt boundary of Si (diamond)", "series": ["Interstitials diffusing along the Σ5 (210)[001] symmetric tilt boundary of Si (diamond), in which the moving element or its charge changes", "Diffusion of B as an interstitial, or on a site beside an interstitial Si atom, at charge +1, along grain boundaries of Si (diamond), in which the boundary changes"], "method": "Plane-wave PAW r²SCAN, at a cutoff of 300 eV, with no spin–orbit coupling, zero-point energy, tunnelling or entropy. The periodic cell has 144 sites and one defect, 10.2 Å from its images. Its size is fixed, as are the atoms at its second boundary, 14.6 Å away. The perfect crystal's cell has 216 sites, and meshes that are about as dense. A learned potential proposed the defect's forms and the hops between them, some of several atoms at once, within about 4.5 Å of the boundary. An optimiser of ours then relaxed on r²SCAN's forces the forms that might be lowest, and the forms and saddles of the lowest routes, aiming at 0.03 eV/Å, on 5 k-points and with a Gaussian smearing of 0.01 eV. Those runs had no spin. Hops in which atoms pass from site to site in a ring round the cell were left out. Each relaxed hop was traced from end to end, in steps that move no atom by more than about 0.7 Å, so a short one may have no points but its ends and its top. No frequencies were calculated. Each energy is a single point on 5 k-points, with a search for lower electronic states, extrapolated from a smearing of 0.01 eV. In the hybrids that search is the program's lighter one. The other methods are such single points on r²SCAN's deciding structures, on 5 k-points, scaled to their own volume of Si: HSE06 (300 eV, lengths × 0.999), DD-PBE0 (300 eV, lengths × 1.0024) and PBEsol (300 eV, lengths × 0.9978). Lengths, charges and moments are r²SCAN's. DD-PBE0 is a dielectric-dependent hybrid, whose share of exact exchange, 0.085, is one over r²SCAN's electronic permittivity of the host. The cell's charge is fixed, on a uniform background, with no correction for its images. Levels are means over the k-points, counted from the perfect crystal's valence edge. One with little share near the defect is the host's. The cell's charge bends the bands, and so shifts them by tenths of an eV or more. A route is a chain of hops that carries B on without end, at least partly along the named direction, and its migration barrier is its highest point over that defect's lowest form. A guest and its vacancy or extra atom travel together, within about half the cell's width, so routes on which they part are left out. Each migration barrier counts from the lowest state in its own cell, so where the boundary binds the mover it can have a higher one than the crystal and still carry more.", "known_errors": "In random cases with a gap, a second search, twice as hard and on another potential, changed the easiest direction's value by 0.14 eV on average (10% of the mean value), and by over 0.1 eV in 2 of 12, and the other direction's by 0.05 eV on average (3% of the mean value), and by over 0.1 eV in 1 of 10. In tests, mostly of metals' grain boundaries, a new search in a cell of about twice the area changed the easiest direction's value by 0.15 eV on average (8% of the mean value), and by over 0.1 eV in 7 of 12, and the other direction's by 0.13 eV on average (6% of the mean value), and by over 0.1 eV in 3 of 11. One ordered boundary or interface at 0 K isn't a real one, which is more disordered and has many routes.", "lab_check": "Too few measurements could be compared to pass or fail our migration barriers in semiconductors. The mean error of r²SCAN was 1.39 eV for 5 activation energies of guests in polycrystalline Si, two of them of one guest (51% of their size, with 4 of ours too low). A dopant's measured one includes the cost of forming the defect that carries it, which a migration barrier doesn't. Counted instead from the dopant on its site, as we did only afterwards, As's two values are 30 and 33% too low.", "clean_boundary": {"method": "r²SCAN", "crystal": "diamond", "sigma": 5, "disorientation_deg": 36.87, "energy_J_m2": 0.424, "excess_volume_A": 0.03, "work_of_separation_J_m2": 2.96, "roomiest_hole_radius_A": 2.53, "roomiest_hole_radius_in_the_bulk_A": 2.36, "repeat_in_coincidence_cells": 1, "found_by": "A search of 1,396 trials on interatomic potentials, ranked by the learned PET-MAD, varied the grains' slide, the boundary's number of atoms and its repeat, at the crystal's composition. r²SCAN relaxed the lowest candidates, and this is the lowest of those that ended soundly, or the simplest that ties with it."}, "gap_of_the_perfect_crystal_eV": {"r²SCAN": 0.77, "HSE06": 1.13, "DD-PBE0": 0.99, "PBEsol": 0.47}, "in_the_perfect_crystal": [{"defect": "B as an interstitial, or on a site beside an interstitial Si atom", "searched": {"PET-MAD": {"starts": 104, "forms": 11, "paths": 162}, "r²SCAN": {"forms": 10, "paths": 4, "further_tops_looked_at": 15}}, "forms": [{"form": "A", "B": {"neighbours_A": {"Si": [2.02, 2.1, 2.25, 2.25, 2.25]}, "next_atom_beyond_those_A": 3.75, "Voronoi_volume_A3": 14.6, "from_the_nearest_Si_site_A": 0.05, "Bader_charge_e": -1.56}, "Si_atom_farthest_off_a_site": {"neighbours_A": {"B": [2.02]}, "next_atom_beyond_those_A": 2.51, "Voronoi_volume_A3": 14.7, "from_the_nearest_Si_site_A": 1.97}, "B_to_that_A": 2.02, "host_atoms_well_off_their_sites": 1, "levels": {"r²SCAN": {"highest_filled": {"eV": -0.17, "share_near_the_defect": 0.03}, "lowest_empty": {"eV": 0.86, "share_near_the_defect": 0.22}}, "HSE06": {"highest_filled": {"eV": -0.17, "share_near_the_defect": 0.04}, "lowest_empty": {"eV": 1.21, "share_near_the_defect": 0.22}}}, "over_the_lowest_form_eV": {"r²SCAN": 0.0}}, {"form": "B", "B": {"neighbours_A": {"Si": [1.86, 1.86]}, "next_atom_beyond_those_A": 3.12, "Voronoi_volume_A3": 21.3, "from_the_nearest_Si_site_A": 1.17, "Bader_charge_e": -1.3}, "levels": {"r²SCAN": {"highest_filled": {"eV": -0.17, "share_near_the_defect": 0.03}, "lowest_empty": {"eV": 0.77, "share_near_the_defect": 0.38}}}, "over_the_lowest_form_eV": {"r²SCAN": 0.65}}], "main_hops": [{"hop": 1, "between_forms": ["one that isn't listed", "A"], "atoms_that_move_A": [["Si", 1.64], ["B", 1.04]], "B_at_the_top": {"neighbours_A": {"Si": [1.9, 1.95, 2.08]}, "next_atom_beyond_those_A": 3.05, "Voronoi_volume_A3": 18.2, "Bader_charge_e": -1.8}, "levels": {"r²SCAN": {"highest_filled": {"eV": -0.17, "share_near_the_defect": 0.06}, "lowest_empty": {"eV": 0.41, "share_near_the_defect": 0.51}}}, "top_over_the_lowest_form_eV": {"r²SCAN": 0.67}}, {"hop": 2, "between_forms": ["B", "A"], "atoms_that_move_A": [["Si", 1.29], ["B", 1.13], ["Si", 0.89]], "B_at_the_top": {"neighbours_A": {"Si": [1.86, 1.93]}, "next_atom_beyond_those_A": 2.82, "Voronoi_volume_A3": 20.2, "Bader_charge_e": -1.34}, "levels": {"r²SCAN": {"highest_filled": {"eV": -0.17, "share_near_the_defect": 0.06}, "lowest_empty": {"eV": 0.83, "share_near_the_defect": 0.32}}, "HSE06": {"highest_filled": {"eV": -0.17, "share_near_the_defect": 0.06}, "lowest_empty": {"eV": 1.2, "share_near_the_defect": 0.3}}}, "top_over_its_two_ends_eV": {"r²SCAN": [0.09, 0.74]}, "top_over_the_lowest_form_eV": {"r²SCAN": 0.74}}], "lowest_route_in_any_direction": {"hops_in_a_repeat": 8, "repeat_A": 3.85, "highest_hop": 2, "migration_barrier_eV": {"r²SCAN": 0.74, "HSE06": 0.76, "DD-PBE0": 0.82, "PBEsol": 1.13}}}], "at_the_boundary": [{"defect": "B as an interstitial, or on a site beside an interstitial Si atom", "searched": {"PET-MAD": {"starts": 181, "forms": 105, "paths": 207}, "r²SCAN": {"forms": 39, "paths": 23, "further_tops_looked_at": 114}}, "forms": [{"form": "A", "B": {"height_A": 0.0, "neighbours_A": {"Si": [1.93, 1.93, 2.13, 2.13, 2.14]}, "next_atom_beyond_those_A": 3.48, "Voronoi_volume_A3": 13.1, "from_the_nearest_Si_site_A": 1.61}, "levels": {"r²SCAN": {"highest_filled": {"eV": -0.35, "share_near_the_defect": 0.03}, "lowest_empty": {"eV": 0.77, "share_near_the_defect": 0.34}}, "HSE06": {"highest_filled": {"eV": -0.35, "share_near_the_defect": 0.03}, "lowest_empty": {"eV": 1.13, "share_near_the_defect": 0.34}}}, "over_the_lowest_form_eV": {"r²SCAN": 0.0}}, {"form": "B", "B": {"height_A": 1.87, "neighbours_A": {"Si": [2.04, 2.07, 2.17, 2.21, 2.24]}, "next_atom_beyond_those_A": 3.6, "Voronoi_volume_A3": 13.8, "from_the_nearest_Si_site_A": 0.09}, "Si_atom_farthest_off_a_site": {"height_A": 1.09, "neighbours_A": {"B": [2.04]}, "next_atom_beyond_those_A": 2.52, "Voronoi_volume_A3": 17.2, "from_the_nearest_Si_site_A": 1.96}, "B_to_that_A": 2.04, "host_atoms_well_off_their_sites": 1, "levels": {"r²SCAN": {"highest_filled": {"eV": -0.33, "share_near_the_defect": 0.05}, "lowest_empty": {"eV": 0.73, "share_near_the_defect": 0.41}}, "HSE06": {"highest_filled": {"eV": -0.32, "share_near_the_defect": 0.06}, "lowest_empty": {"eV": 1.08, "share_near_the_defect": 0.41}}}, "over_the_lowest_form_eV": {"r²SCAN": 0.04}}, {"form": "C", "B": {"height_A": 1.12, "neighbours_A": {"Si": [2.0, 2.03, 2.16, 2.32, 2.33]}, "next_atom_beyond_those_A": 3.39, "Voronoi_volume_A3": 14.1, "from_the_nearest_Si_site_A": 0.15}, "Si_atom_farthest_off_a_site": {"height_A": 1.31, "neighbours_A": {"B": [2.0]}, "next_atom_beyond_those_A": 2.56, "Voronoi_volume_A3": 17.4, "from_the_nearest_Si_site_A": 1.85}, "B_to_that_A": 2.0, "host_atoms_well_off_their_sites": 1, "levels": {"r²SCAN": {"highest_filled": {"eV": -0.33, "share_near_the_defect": 0.01}, "lowest_empty": {"eV": 0.68, "share_near_the_defect": 0.44}}}, "over_the_lowest_form_eV": {"r²SCAN": 0.39}}, {"form": "D", "B": {"height_A": 0.82, "neighbours_A": {"Si": [1.97, 2.0, 2.0, 2.01, 2.1]}, "next_atom_beyond_those_A": 3.38, "Voronoi_volume_A3": 13.1, "from_the_nearest_Si_site_A": 1.86}, "levels": {"r²SCAN": {"highest_filled": {"eV": -0.25, "share_near_the_defect": 0.27}, "lowest_empty": {"eV": 0.85, "share_near_the_defect": 0.28}}}, "over_the_lowest_form_eV": {"r²SCAN": 0.41}}, {"form": "E", "B": {"height_A": 0.82, "neighbours_A": {"Si": [1.86, 1.94, 1.95]}, "next_atom_beyond_those_A": 3.05, "Voronoi_volume_A3": 17.4, "from_the_nearest_Si_site_A": 0.97}, "host_atoms_well_off_their_sites": 1, "levels": {"r²SCAN": {"highest_filled": {"eV": -0.35, "share_near_the_defect": 0.01}, "lowest_empty": {"eV": 0.57, "share_near_the_defect": 0.43}}}, "over_the_lowest_form_eV": {"r²SCAN": 0.42}}, {"form": "F", "B": {"height_A": 1.18, "neighbours_A": {"Si": [1.92, 1.95, 1.96, 2.12]}, "next_atom_beyond_those_A": 3.3, "Voronoi_volume_A3": 14.8, "from_the_nearest_Si_site_A": 0.91}, "Si_atom_farthest_off_a_site": {"height_A": 1.96, "neighbours_A": {"B": [1.92]}, "next_atom_beyond_those_A": 2.34, "Voronoi_volume_A3": 18.6, "from_the_nearest_Si_site_A": 1.23}, "B_to_that_A": 1.92, "host_atoms_well_off_their_sites": 2, "levels": {"r²SCAN": {"highest_filled": {"eV": -0.34, "share_near_the_defect": 0.03}, "lowest_empty": {"eV": 0.32, "share_near_the_defect": 0.45}}}, "over_the_lowest_form_eV": {"r²SCAN": 0.83}}], "main_hops": [{"hop": 1, "between_forms": ["D", "one that isn't listed"], "atoms_that_move_A": [["B", 0.65]], "B_at_the_top": {"height_A": 0.6, "neighbours_A": {"Si": [1.96, 1.96, 1.99, 2.16]}, "next_atom_beyond_those_A": 2.6, "Voronoi_volume_A3": 14.7}, "levels": {"r²SCAN": {"highest_filled": {"eV": -0.21, "share_near_the_defect": 0.41}, "lowest_empty": {"eV": 0.35, "share_near_the_defect": 0.49}}}, "top_over_the_lowest_form_eV": {"r²SCAN": 0.88}}, {"hop": 2, "between_forms": ["E", "E"], "atoms_that_move_A": [["B", 1.65]], "B_at_the_top": {"height_A": 0.0, "neighbours_A": {"Si": [1.86, 1.86]}, "next_atom_beyond_those_A": 2.64, "Voronoi_volume_A3": 19.4}, "levels": {"r²SCAN": {"highest_filled": {"eV": -0.35, "share_near_the_defect": 0.01}, "lowest_empty": {"eV": 0.58, "share_near_the_defect": 0.47}}, "HSE06": {"highest_filled": {"eV": -0.34, "share_near_the_defect": 0.01}, "lowest_empty": {"eV": 0.95, "share_near_the_defect": 0.47}}}, "top_over_its_two_ends_eV": {"r²SCAN": [0.48, 0.48]}, "top_over_the_lowest_form_eV": {"r²SCAN": 0.9}}, {"hop": 3, "between_forms": ["E", "D"], "atoms_that_move_A": [["B", 1.29], ["Si", 0.92]], "B_at_the_top": {"height_A": 0.93, "neighbours_A": {"Si": [1.89, 1.9, 1.96]}, "next_atom_beyond_those_A": 2.4, "Voronoi_volume_A3": 14.7}, "levels": {"r²SCAN": {"highest_filled": {"eV": -0.32, "share_near_the_defect": 0.15}, "lowest_empty": {"eV": 0.55, "share_near_the_defect": 0.51}}, "HSE06": {"highest_filled": {"eV": -0.31, "share_near_the_defect": 0.14}, "lowest_empty": {"eV": 0.91, "share_near_the_defect": 0.51}}}, "top_over_its_two_ends_eV": {"r²SCAN": [0.5, 0.52]}, "top_over_the_lowest_form_eV": {"r²SCAN": 0.92}}, {"hop": 4, "between_forms": ["F", "B"], "atoms_that_move_A": [["Si", 2.11], ["Si", 0.9], ["B", 0.86]], "B_at_the_top": {"height_A": 1.38, "neighbours_A": {"Si": [1.98, 1.99, 2.02, 2.05]}, "next_atom_beyond_those_A": 3.39, "Voronoi_volume_A3": 14.5}, "levels": {"r²SCAN": {"highest_filled": {"eV": -0.32, "share_near_the_defect": 0.14}, "lowest_empty": {"eV": 0.15, "share_near_the_defect": 0.65}}}, "top_over_its_two_ends_eV": {"r²SCAN": [0.13, 0.92]}, "top_over_the_lowest_form_eV": {"r²SCAN": 0.96}}, {"hop": 5, "between_forms": ["C", "F"], "atoms_that_move_A": [["B", 2.03], ["Si", 1.79], ["Si", 1.36], ["Si", 0.84]], "B_at_the_top": {"height_A": 0.98, "neighbours_A": {"Si": [1.88, 1.91, 2.01]}, "next_atom_beyond_those_A": 2.5, "Voronoi_volume_A3": 16.6}, "levels": {"r²SCAN": {"highest_filled": {"eV": -0.33, "share_near_the_defect": 0.17}, "lowest_empty": {"eV": 0.47, "share_near_the_defect": 0.65}}, "HSE06": {"highest_filled": {"eV": -0.32, "share_near_the_defect": 0.13}, "lowest_empty": {"eV": 0.83, "share_near_the_defect": 0.66}}}, "top_over_its_two_ends_eV": {"r²SCAN": [0.65, 0.22]}, "top_over_the_lowest_form_eV": {"r²SCAN": 1.04}}], "lowest_route_along_[001]": {"hops_in_a_repeat": 7, "repeat_A": {"[001]": 5.44, "[1-20]": 0.0}, "highest_hop": 3, "migration_barrier_eV": {"r²SCAN": 0.92, "HSE06": 1.0, "DD-PBE0": 1.01, "PBEsol": 1.34}}, "lowest_route_along_[1-20]": {"hops_in_a_repeat": 6, "repeat_A": {"[001]": 2.72, "[1-20]": 6.09}, "highest_hop": 5, "migration_barrier_eV": {"r²SCAN": 1.04, "HSE06": 1.11, "DD-PBE0": 1.12, "PBEsol": 1.34}}}], "result": {"in the perfect crystal": {"migration_barrier_eV": {"r²SCAN": 0.74, "HSE06": 0.76, "DD-PBE0": 0.82, "PBEsol": 1.13}}, "along [001]": {"migration_barrier_eV": {"r²SCAN": 0.92, "HSE06": 1.0, "DD-PBE0": 1.01, "PBEsol": 1.34}}, "along [1-20]": {"migration_barrier_eV": {"r²SCAN": 1.04, "HSE06": 1.11, "DD-PBE0": 1.12, "PBEsol": 1.34}}, "easiest_direction_less_the_perfect_crystal_eV": {"r²SCAN": 0.19, "HSE06": 0.24, "DD-PBE0": 0.19, "PBEsol": 0.21}, "agreement": "The methods agree on the sign. In r²SCAN, HSE06, DD-PBE0 and PBEsol the migration barrier is higher along the boundary. They span 0.05 eV, or 21% of the largest. A charged cell gives no segregation energy, so this doesn't say whether the boundary carries more or less than the crystal. A barrier can be higher only because the defect is bound.", "log10_rates": {"about": "The common logarithm of (kT/h) exp(−E/kT), per second, with that migration barrier as E. The prefactor is assumed, and entropies and correlation are left out, so it may be off by a few powers of ten. It's for a defect that is already there.", "at_400_C": {"easiest direction": {"r²SCAN": 6.3, "HSE06": 5.7, "DD-PBE0": 5.6, "PBEsol": 3.1, "spread": 3.2}, "perfect crystal": {"r²SCAN": 7.6, "HSE06": 7.5, "DD-PBE0": 7.0, "PBEsol": 4.7, "spread": 2.9}}, "at_1000_C": {"easiest direction": {"r²SCAN": 9.8, "HSE06": 9.5, "DD-PBE0": 9.4, "PBEsol": 8.1, "spread": 1.7}, "perfect crystal": {"r²SCAN": 10.5, "HSE06": 10.4, "DD-PBE0": 10.2, "PBEsol": 9.0, "spread": 1.5}}}}, "structures": {"of": "B as an interstitial, or on a site beside an interstitial Si atom, at the boundary, relaxed in r²SCAN", "cell_A": [[8.1664, 6.0868, 0.0], [-8.1664, 6.0868, 0.0], [0.0, 0.0, 29.2771]], "boundary_at_z_A": 14.64, "symbols": "Si Si Si Si Si Si Si Si Si Si Si Si Si Si Si Si Si Si Si Si Si Si Si Si Si Si Si Si Si Si Si Si Si Si Si Si Si Si Si Si Si Si Si Si Si Si Si Si Si Si Si Si Si Si Si Si Si Si Si Si Si Si Si Si Si Si Si Si Si Si Si Si Si Si Si Si Si Si Si Si Si Si Si Si Si Si Si Si Si Si Si Si Si Si Si Si Si Si Si Si Si Si Si Si Si Si Si Si Si Si Si Si Si Si Si Si Si Si Si Si Si Si Si Si Si Si Si Si Si Si Si Si Si Si Si Si Si Si Si Si Si Si Si Si B", "lowest_form_A": [[2.72, 2.88, 0.0], [-0.91, 4.26, 0.76], [0.48, 0.05, 1.11], [1.75, 1.85, 1.86], [3.69, 1.85, 27.41], [4.97, 0.05, 28.17], [0.91, 4.26, 28.52], [0.0, 8.96, 0.0], [-3.63, 10.34, 0.76], [-2.25, 6.14, 1.11], [-0.97, 7.94, 1.86], [0.97, 7.94, 27.41], [2.25, 6.14, 28.17], [-1.81, 10.34, 28.52], [5.44, 8.96, 0.0], [1.81, 10.34, 0.76], [3.2, 6.14, 1.11], [4.47, 7.94, 1.86], [6.42, 7.94, 27.41], [7.69, 6.14, 28.17], [3.63, 10.34, 28.52], [0.38, 3.61, 2.58], [1.77, 5.49, 2.94], [3.14, 1.2, 3.63], [-0.99, 3.02, 4.35], [3.09, 4.89, 4.81], [1.75, 0.6, 5.44], [0.4, 2.4, 6.13], [1.74, 4.28, 6.64], [3.09, -0.01, 7.27], [4.44, 1.83, 7.82], [3.1, 3.66, 8.45], [-0.98, 5.47, 9.11], [0.35, 1.18, 9.78], [1.69, 3.06, 10.23], [0.38, 4.87, 10.96], [4.41, 0.63, 11.33], [3.06, 2.44, 12.0], [-1.01, 4.21, 12.76], [-2.34, 6.1, 13.04], [1.76, 1.8, 13.83], [-0.02, 3.22, 14.65], [3.57, 1.73, 15.37], [2.29, 6.0, 15.77], [0.98, 4.22, 16.52], [2.37, 2.46, 17.25], [0.96, 0.56, 17.59], [-0.37, 4.83, 18.38], [3.73, 3.04, 19.05], [-0.35, 1.17, 19.49], [1.0, 5.47, 20.18], [2.34, 3.65, 20.84], [0.99, 1.79, 21.33], [2.35, -0.01, 22.0], [-1.74, 4.27, 22.63], [-0.4, 2.4, 23.14], [3.7, 0.6, 23.83], [2.35, 4.89, 24.46], [1.0, 3.02, 24.92], [2.3, 1.2, 25.64], [-1.77, 5.48, 26.34], [-0.37, 3.61, 26.7], [-2.34, 9.71, 2.56], [-0.95, 11.58, 2.94], [0.42, 7.29, 3.64], [-3.72, 9.12, 4.31], [0.37, 10.98, 4.81], [-0.97, 6.69, 5.44], [-2.33, 8.52, 6.06], [-1.0, 10.36, 6.64], [0.37, 6.08, 7.28], [1.74, 7.88, 7.94], [0.38, 9.74, 8.44], [-3.71, 11.55, 9.15], [-2.35, 7.31, 9.59], [-1.01, 9.13, 10.23], [-2.32, 10.94, 10.97], [1.76, 6.65, 11.69], [0.35, 8.54, 12.03], [-3.71, 10.26, 12.75], [-4.96, 12.08, 13.54], [-0.85, 7.82, 13.92], [-2.72, 9.24, 14.64], [0.96, 7.89, 15.45], [-0.48, 12.08, 15.74], [-1.73, 10.25, 16.53], [-0.33, 8.53, 17.28], [-1.69, 6.72, 17.94], [-3.12, 10.94, 18.31], [1.03, 9.14, 19.05], [-3.09, 7.31, 19.69], [-1.73, 11.55, 20.13], [-0.38, 9.75, 20.83], [-1.72, 7.92, 21.45], [-0.37, 6.08, 22.0], [-4.45, 10.36, 22.64], [-3.12, 8.52, 23.22], [0.98, 6.68, 23.84], [-0.37, 10.98, 24.47], [-1.72, 9.12, 24.97], [-0.42, 7.29, 25.65], [-4.49, 11.58, 26.34], [-3.1, 9.71, 26.72], [3.1, 9.7, 2.58], [4.49, 11.57, 2.94], [5.86, 7.29, 3.64], [1.73, 9.11, 4.36], [5.82, 10.97, 4.82], [4.47, 6.68, 5.46], [3.12, 8.49, 6.14], [4.46, 10.36, 6.65], [5.81, 6.07, 7.3], [7.18, 7.88, 7.94], [5.83, 9.74, 8.45], [1.72, 11.55, 9.1], [3.07, 7.26, 9.79], [4.44, 9.12, 10.24], [3.09, 10.92, 10.9], [7.2, 6.66, 11.66], [5.79, 8.52, 12.04], [1.74, 10.31, 12.75], [0.44, 12.09, 13.51], [4.53, 7.89, 13.88], [2.75, 9.3, 14.62], [6.36, 7.89, 15.4], [5.06, 12.18, 16.24], [3.73, 10.3, 16.52], [5.1, 8.52, 17.24], [3.69, 6.66, 17.62], [2.35, 10.96, 18.32], [6.44, 9.12, 19.04], [2.37, 7.26, 19.5], [3.7, 11.56, 20.17], [5.06, 9.74, 20.82], [3.71, 7.88, 21.34], [5.08, 6.07, 21.97], [0.99, 10.36, 22.64], [2.33, 8.49, 23.15], [6.42, 6.68, 23.82], [5.07, 10.97, 24.46], [3.72, 9.11, 24.92], [5.03, 7.29, 25.64], [0.95, 11.58, 26.34], [2.35, 9.7, 26.7], [-2.72, 7.11, 14.64]], "top_of_the_easiest_route_A": [[2.72, 2.88, 0.0], [-0.91, 4.26, 0.76], [0.48, 0.05, 1.11], [1.75, 1.85, 1.86], [3.69, 1.85, 27.41], [4.97, 0.05, 28.17], [0.91, 4.26, 28.52], [0.0, 8.96, 0.0], [-3.63, 10.34, 0.76], [-2.25, 6.14, 1.11], [-0.97, 7.94, 1.86], [0.97, 7.94, 27.41], [2.25, 6.14, 28.17], [-1.81, 10.34, 28.52], [5.44, 8.96, 0.0], [1.81, 10.34, 0.76], [3.2, 6.14, 1.11], [4.47, 7.94, 1.86], [6.42, 7.94, 27.41], [7.69, 6.14, 28.17], [3.63, 10.34, 28.52], [0.38, 3.62, 2.58], [1.78, 5.49, 2.95], [3.15, 1.21, 3.64], [-0.98, 3.02, 4.36], [3.13, 4.88, 4.82], [1.77, 0.6, 5.46], [0.41, 2.41, 6.14], [1.79, 4.26, 6.64], [3.12, 0.0, 7.3], [4.5, 1.79, 7.94], [3.14, 3.64, 8.48], [-0.87, 5.43, 9.11], [0.38, 1.19, 9.81], [1.74, 3.05, 10.29], [0.45, 4.89, 11.01], [4.68, 0.51, 11.52], [3.35, 2.35, 11.82], [-1.02, 4.26, 12.75], [-2.24, 6.09, 13.48], [1.29, 2.16, 13.94], [-0.39, 3.43, 14.83], [3.75, 1.8, 15.45], [2.2, 6.08, 15.76], [0.95, 4.28, 16.54], [2.32, 2.47, 17.18], [0.91, 0.63, 17.62], [-0.42, 4.89, 18.35], [3.68, 3.06, 18.99], [-0.42, 1.21, 19.5], [0.94, 5.49, 20.17], [2.3, 3.67, 20.8], [0.95, 1.82, 21.33], [2.32, 0.01, 21.97], [-1.78, 4.29, 22.63], [-0.43, 2.43, 23.14], [3.67, 0.61, 23.81], [2.33, 4.9, 24.45], [0.98, 3.04, 24.92], [2.29, 1.22, 25.63], [-1.78, 5.49, 26.33], [-0.38, 3.62, 26.7], [-2.34, 9.71, 2.57], [-0.94, 11.58, 2.95], [0.43, 7.29, 3.64], [-3.69, 9.11, 4.35], [0.39, 10.98, 4.82], [-0.94, 6.68, 5.46], [-2.3, 8.5, 6.13], [-0.96, 10.37, 6.66], [0.44, 6.06, 7.28], [1.76, 7.89, 7.95], [0.42, 9.77, 8.47], [-3.7, 11.56, 9.16], [-2.21, 7.24, 9.69], [-0.96, 9.15, 10.25], [-2.33, 10.93, 10.98], [1.76, 6.73, 11.69], [0.39, 8.64, 12.06], [-3.72, 10.36, 12.84], [-5.03, 12.16, 13.54], [-0.9, 7.96, 13.86], [-2.67, 9.36, 14.68], [0.89, 7.97, 15.41], [-0.52, 12.2, 15.77], [-1.75, 10.38, 16.56], [-0.39, 8.59, 17.24], [-1.76, 6.69, 17.61], [-3.18, 10.99, 18.32], [0.97, 9.17, 19.02], [-3.12, 7.29, 19.47], [-1.79, 11.59, 20.14], [-0.43, 9.78, 20.8], [-1.77, 7.9, 21.32], [-0.41, 6.1, 21.99], [-4.49, 10.37, 22.61], [-3.14, 8.51, 23.13], [0.95, 6.7, 23.82], [-0.39, 10.99, 24.45], [-1.74, 9.12, 24.91], [-0.43, 7.3, 25.64], [-4.5, 11.58, 26.32], [-3.1, 9.71, 26.7], [3.1, 9.7, 2.58], [4.5, 11.57, 2.95], [5.87, 7.29, 3.65], [1.74, 9.11, 4.36], [5.83, 10.98, 4.82], [4.49, 6.69, 5.47], [3.14, 8.5, 6.14], [4.49, 10.37, 6.66], [5.83, 6.08, 7.32], [7.2, 7.88, 7.96], [5.86, 9.75, 8.47], [1.77, 11.58, 9.14], [3.1, 7.28, 9.79], [4.45, 9.14, 10.25], [3.16, 10.98, 10.95], [7.17, 6.69, 11.67], [5.78, 8.57, 12.06], [1.77, 10.43, 12.79], [0.41, 12.2, 13.54], [4.47, 7.96, 13.87], [2.69, 9.36, 14.65], [6.19, 7.92, 15.48], [5.06, 12.08, 15.74], [3.67, 10.36, 16.52], [4.96, 8.57, 17.3], [3.6, 6.69, 17.64], [2.27, 11.0, 18.3], [6.4, 9.16, 19.04], [2.29, 7.29, 19.52], [3.66, 11.59, 20.12], [5.01, 9.78, 20.82], [3.67, 7.9, 21.33], [5.04, 6.1, 21.98], [0.95, 10.38, 22.62], [2.3, 8.51, 23.14], [6.39, 6.7, 23.81], [5.04, 10.99, 24.46], [3.7, 9.12, 24.92], [5.01, 7.3, 25.64], [0.94, 11.58, 26.33], [2.34, 9.71, 26.7], [3.14, 2.46, 13.71]]}, "run_times": ["search for forms and paths on the learned potential PET-MAD (145 atoms): 2,943 s on 16 vCPUs (AMD EPYC).", "r²SCAN relaxations of forms, paths and saddles in the DFT code, 67 runs (145 atoms): 14 to 209 s each on one H100.", "search for forms and paths on the learned potential PET-MAD, 20 runs (145 to 217 atoms): 5 to 6,831 s each on 8 vCPUs (AMD EPYC, Intel Xeon).", "r²SCAN single point, with a search for lower electronic states, in the DFT code, 17 runs (144 to 217 atoms): 147 to 431 s each on 8 vCPUs (AMD EPYC, AMD EPYC 9755).", "HSE06 stresses of the perfect crystal, for its lattice, in the DFT code (2 atoms): 7 s on 16 vCPUs (AMD EPYC).", "HSE06 single point, with a search for lower electronic states, in the DFT code, 8 runs (145 to 217 atoms): 18 to 27 s each on one H100.", "r²SCAN electronic permittivity of the perfect crystal (2 atoms): 3 s on 16 vCPUs (AMD EPYC).", "DD-PBE0 stresses of the perfect crystal, for its lattice, in the DFT code (2 atoms): 12 s on 16 vCPUs (AMD EPYC).", "DD-PBE0 single point, with a search for lower electronic states, in the DFT code, 7 runs (145 to 217 atoms): 18 to 28 s each on one H100.", "PBEsol stresses of the perfect crystal, for its lattice, in the DFT code (2 atoms): 3 s on 16 vCPUs (AMD EPYC).", "PBEsol single point, with a search for lower electronic states, in the DFT code, 9 runs (144 to 217 atoms): 118 to 308 s each on 8 vCPUs (AMD EPYC, AMD EPYC 9755).", "HSE06 single point, with a search for lower electronic states, in the DFT code (144 atoms): 17 s on one H200.", "DD-PBE0 single point, with a search for lower electronic states, in the DFT code, 2 runs (144 to 216 atoms): 21 to 28 s each on one H200.", "r²SCAN band edges of the perfect crystal (2 atoms): 3 s on 16 vCPUs (AMD EPYC).", "HSE06 band edges of the perfect crystal (2 atoms): 5 s on 16 vCPUs (AMD EPYC).", "DD-PBE0 band edges of the perfect crystal (2 atoms): 5 s on 16 vCPUs (AMD EPYC).", "PBEsol band edges of the perfect crystal (2 atoms): 3 s on 16 vCPUs (AMD EPYC).", "r²SCAN relaxations of forms, paths and saddles in the DFT code, 28 runs (217 atoms): 91 to 1,966 s each on 8 vCPUs (AMD EPYC, AMD EPYC 9755, Intel Xeon)."]}